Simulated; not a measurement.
{"series": "O replaced by 2 F (14/3 for each (1×1) cell), on bare (-111) faces of the class: oxide", "what_changes": "the material, and with it the slab's cell and thickness", "about": "These values are gathered from the members' own records, and the series may have further members that aren't given here. A pair of members is compared in the methods that have both. The methods disagree on it if two put it in opposite orders, each by more than any stated margin, and it's otherwise too close to tell if one is within that margin. Signs are counted likewise. A percentage is null where the mean size is within the margin. Agreement between methods doesn't show that they're right.", "quantities": [{"quantity": "the mean energy of O(surface) + 2 HF(g) → 2 F(surface) + H₂O(g), in eV", "methods_and_checks": ["r²SCAN+rVV10, on the lowest structures that a search on learned potentials and DFT's relaxations found. A mean or a change counts from the starting surface. RPBE, rev-vdW-DF2 and HSE06 are single points on the r²SCAN+rVV10 structures and lattice, and of those only rev-vdW-DF2 has dispersion. The cell keeps the untreated lattice, so a modified layer can be strained. Energies have no zero-point, thermal or spin–orbit terms, and none is a barrier. These values haven't been checked against measurements."], "members": [{"member": "bare monoclinic HfO₂(-111), at 10.7 per nm²", "note": "Back bonds broken in the cell, besides those of the atoms that were exchanged: 1. Added atoms that lie beneath a neighbour: 9. Atoms other than H, N, O, S and halogens that lie over 1.2 Å from the starting places that they best match: 2 Hf (up to 2.6 Å; 2 lifted by over 1.5 Å, and at most 2.4).", "r²SCAN+rVV10": -1.69, "RPBE": -1.2, "rev-vdW-DF2": -1.44, "HSE06": -1.44}, {"member": "bare monoclinic ZrO₂(-111), at 10.5 per nm²", "note": "Back bonds broken in the cell, besides those of the atoms that were exchanged: 3. Added atoms that lie beneath a neighbour: 11. Atoms other than H, N, O, S and halogens that lie over 1.2 Å from the starting places that they best match: 2 Zr (up to 2.3 Å; 1 lifted by over 1.5 Å, and at most 2.2).", "r²SCAN+rVV10": -1.71, "RPBE": -1.17, "rev-vdW-DF2": -1.46, "HSE06": -1.43}], "agreement": {"margin": 0.03, "all methods": {"on_each_member's_sign": {"agree": 2, "disagree": 0}, "on_each_pair's_order": {"agree": 0, "disagree": 0, "too_close_to_tell": 1}}, "RPBE against r²SCAN+rVV10": {"on_each_member's_sign": {"agree": 2, "disagree": 0}, "on_each_pair's_order": {"agree": 0, "disagree": 0, "too_close_to_tell": 1}, "mean_difference": 0.515, "mean_absolute_difference_as_percent_of_the_mean_size": 30.3, "mean_absolute_difference_in_changes_between_members_as_percent_of_their_mean_size": null}, "rev-vdW-DF2 against r²SCAN+rVV10": {"on_each_member's_sign": {"agree": 2, "disagree": 0}, "on_each_pair's_order": {"agree": 0, "disagree": 0, "too_close_to_tell": 1}, "mean_difference": 0.25, "mean_absolute_difference_as_percent_of_the_mean_size": 14.7, "mean_absolute_difference_in_changes_between_members_as_percent_of_their_mean_size": null}, "HSE06 against r²SCAN+rVV10": {"on_each_member's_sign": {"agree": 2, "disagree": 0}, "on_each_pair's_order": {"agree": 0, "disagree": 0, "too_close_to_tell": 1}, "mean_difference": 0.265, "mean_absolute_difference_as_percent_of_the_mean_size": 15.6, "mean_absolute_difference_in_changes_between_members_as_percent_of_their_mean_size": null}}}, {"quantity": "the rise of the vacuum level over the slab's inside, in eV", "methods_and_checks": ["r²SCAN+rVV10, on the lowest structures that a search on learned potentials and DFT's relaxations found. A mean or a change counts from the starting surface. RPBE, rev-vdW-DF2 and HSE06 are single points on the r²SCAN+rVV10 structures and lattice, and of those only rev-vdW-DF2 has dispersion. The cell keeps the untreated lattice, so a modified layer can be strained. Energies have no zero-point, thermal or spin–orbit terms, and none is a barrier. These values haven't been checked against measurements. A rebuilt layer's shift of levels depends on the structure that its search ended in, which all the methods share. In 76 such layers a second search moved it by a mean 22% (0.24 eV) in r²SCAN+rVV10, and by up to 2 eV, with a change of sign. It moved 78 plain overlayers' shifts by a mean 4%, and seven of those by 0.05 to 0.5 eV."], "members": [{"member": "bare monoclinic HfO₂(-111), at 10.7 per nm²", "r²SCAN+rVV10": 2.04, "RPBE": 1.98, "rev-vdW-DF2": 1.91, "HSE06": 2.21}, {"member": "bare monoclinic ZrO₂(-111), at 10.5 per nm²", "r²SCAN+rVV10": 2.01, "RPBE": 1.93, "rev-vdW-DF2": 1.87, "HSE06": 2.18}], "agreement": {"margin": 0.03, "all methods": {"on_each_member's_sign": {"agree": 2, "disagree": 0}, "on_each_pair's_order": {"agree": 0, "disagree": 0, "too_close_to_tell": 1}}, "RPBE against r²SCAN+rVV10": {"on_each_member's_sign": {"agree": 2, "disagree": 0}, "on_each_pair's_order": {"agree": 0, "disagree": 0, "too_close_to_tell": 1}, "mean_difference": -0.07, "mean_absolute_difference_as_percent_of_the_mean_size": 3.5, "mean_absolute_difference_in_changes_between_members_as_percent_of_their_mean_size": 66.7}, "rev-vdW-DF2 against r²SCAN+rVV10": {"on_each_member's_sign": {"agree": 2, "disagree": 0}, "on_each_pair's_order": {"agree": 0, "disagree": 0, "too_close_to_tell": 1}, "mean_difference": -0.135, "mean_absolute_difference_as_percent_of_the_mean_size": 6.7, "mean_absolute_difference_in_changes_between_members_as_percent_of_their_mean_size": 33.3}, "HSE06 against r²SCAN+rVV10": {"on_each_member's_sign": {"agree": 2, "disagree": 0}, "on_each_pair's_order": {"agree": 0, "disagree": 0, "too_close_to_tell": 1}, "mean_difference": 0.17, "mean_absolute_difference_as_percent_of_the_mean_size": 8.4, "mean_absolute_difference_in_changes_between_members_as_percent_of_their_mean_size": 0.0}}}]}